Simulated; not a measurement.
{"formula": "SrLa2Sn2", "space_group": "P4/mbm", "property": "Bader charges", "method": {"name": "r²SCAN, with Bader's analysis of the density", "program": "our DFT code", "known_error": "In our tests on over 100 crystals, our DFT code's and VASP's mean charges of an element differed by 0.01 e in the median, and by about 0.3 e at most, in perchlorates, where our DFT code's match a calculation with all the electrons."}, "notes": ["A Bader charge is not an oxidation state: in a salt it's usually smaller, and in an alloy it also counts how the atoms share the space.", "Our own script averages the atoms' charges, and gives any maximum of the density on a bond between two like atoms of a non-metal or metalloid to those atoms.", "Electrons between the atoms, as in an electride, count as an atom's unless the density has a maximum there.", "The values leave out spin–orbit coupling."], "caution": "Some of these results are doubtful; see the notes after them.", "structure": {"cell": {"a": 8.503, "c": 4.755}, "sites": [["Sr", "2a", 0, 0, 0], ["La", "4h", 0.1752, 0.6752, 0.5], ["Sn", "4g", 0.3799, 0.8799, 0]], "relaxed_in": "r²SCAN", "starting_structure": "a guess, made by putting other elements into a known structure and scaling its cell"}, "values": {"mean_charges_e": {"Sr": null, "La": 1.16, "Sn": -1.64}, "mean_basin_volumes_Å3": {"Sr": 22.5, "La": 30.6, "Sn": 42.3}, "electrons_outside_the_atoms_per_formula_unit": null}, "ground_state": {"method": "r²SCAN", "program": "our DFT code", "energy_above_hull_meV_per_atom": 64, "magnetic_order": "none"}, "notes_on_the_results": {"notes": ["The density has maxima away from the nuclei, whose 0.22 electrons per formula unit belong to no atom.", "Some are so faint that a small change of the density could remove them. Sr has +1.19 e with them and about +0.97 without, so its charge is not settled.", "The basins leave out 2% of the cell, where the density is under 0.001 electrons per bohr³ or belongs to no atom."]}, "run_times": {"this_property": ["Our DFT code, r²SCAN single point with Bader charges (10 atoms, 252 k-points): 33 s on 4 vCPUs (AMD EPYC)."]}}